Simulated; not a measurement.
{"formula": "Sr2SiSe2S2", "space_group": "P2_1/m", "property": "phonon spectrum", "method": {"name": "harmonic phonons by finite displacements in r²SCAN+rVV10", "program": "The DFT code for the forces and phonopy 4.13 for the interpolation, with our own scripts for the force constants and sums", "known_error": "In our tests of r²SCAN on insulators without moments, the highest optical frequency at Γ, without any longitudinal shift, was typically 1.3% from the measured one (91 crystals) and the entropy at 298 K 1.2% (62), with nine in ten within about 6 and 4%, but one soft polar mode was 30% too low."}, "notes": ["The force constants are from frozen waves at 8 distinct wavevectors, on a superlattice that is at least 13 Å across.", "The LO–TO splitting is from Born charges and ε∞ found by perturbation theory with r²SCAN.", "The optical frequencies at Γ are without the shift of the longitudinal modes.", "The sums over the modes are given whether or not the crystal survives to each temperature, and leave out anharmonicity and thermal expansion.", "An instability between the calculated wavevectors could be missed, as could a weak one to a uniform strain.", "The Debye temperature is that of a Debye spectrum with the same mean frequency, and can lie far from the usual one, which rests on the sound waves.", "The dispersion's lines are in the reciprocal axes of the conventional cell, and run from Γ up to the wave that doubles the primitive cell. A point with * is interpolated, which is least sure for the lowest branches, and can make a real mode imaginary. At ζ = 0 the longitudinal modes have their shift for that direction.", "Wavevectors q are in the reciprocal axes of the conventional cell.", "The remaining notes are on the crystal's structure and ground state.", "The gap in r²SCAN+rVV10 is typically 20 to 30% too narrow, by our tests."], "structure": {"cell": {"a": 6.773, "b": 6.647, "c": 8.355, "beta": 108.03}, "sites": [["Sr", "2e", 0.219, 0.25, 0.0514], ["Sr", "2e", 0.2517, 0.25, 0.5631], ["Si", "2e", 0.7838, 0.25, 0.2013], ["Se", "2e", 0.591, 0.25, 0.3802], ["Se", "2e", 0.6127, 0.25, 0.9221], ["S", "4f", 0.0112, 0.5011, 0.7425]], "relaxed_in": "r²SCAN+rVV10", "starting_structure": "a guess, made by putting other elements into another crystal's structure, and relaxing or resizing it with learned potentials"}, "values": {"has_imaginary_modes": false, "highest_frequency_cm-1": 545, "optical_frequencies_at_gamma_cm-1": [38, 59, 64, 66, 71, 74, 86, 88, 88, 88, 92, 96, 107, 117, 123, 125, 133, 137, 143, 150, 151, 154, 155, 180, 196, 199, 204, 226, 242, 246, 254, 324, 326, 433, 440, 519, 521, 522, 525], "highest_longitudinal_frequency_at_gamma_cm-1": 543, "frequencies_at_zone_boundary_cm-1": {"q = (1/2, 0, 0)": [32, 45, 54, 61, 63, 64, 72, 73, 75, 78, 83, 84, 92, 94, 96, 101, 118, 121, 122, 127, 146, 150, 152, 155, 159, 160, 182, 196, 197, 205, 227, 241, 246, 251, 327, 332, 432, 440, 522, 522, 526, 537], "q = (1/2, 0, 1/2)": [32, 40, 52, 53, 53, 60, 60, 72, 73, 82, 88, 89, 89, 90, 99, 106, 125, 125, 130, 140, 141, 146, 150, 151, 152, 155, 189, 192, 198, 200, 236, 238, 245, 248, 326, 327, 434, 449, 524, 525, 525, 526], "q = (0, 0, 1/2)": [38, 50, 51, 55, 55, 58, 70, 70, 78, 80, 82, 89, 90, 91, 94, 106, 114, 123, 129, 132, 143, 148, 149, 149, 153, 156, 189, 196, 197, 201, 238, 242, 250, 251, 325, 325, 437, 461, 517, 522, 523, 524], "q = (1/2, 1/2, 0)": [49, 49, 61, 61, 64, 64, 71, 71, 81, 81, 84, 84, 100, 100, 101, 101, 114, 114, 135, 135, 144, 144, 152, 152, 191, 191, 201, 201, 210, 210, 231, 231, 239, 239, 316, 316, 436, 436, 511, 511, 539, 539], "q = (0, 1/2, 0)": [51, 51, 54, 54, 63, 63, 68, 68, 82, 82, 84, 84, 98, 98, 105, 105, 123, 123, 128, 128, 134, 134, 148, 148, 191, 191, 201, 201, 211, 211, 231, 231, 243, 243, 313, 313, 436, 436, 506, 506, 543, 543], "q = (0, 1/2, 1/2)": [51, 51, 57, 57, 64, 64, 71, 71, 81, 81, 87, 87, 92, 92, 112, 112, 123, 123, 128, 128, 137, 137, 146, 146, 188, 188, 204, 204, 211, 211, 230, 230, 241, 241, 313, 313, 440, 440, 504, 504, 541, 541], "q = (1/2, 1/2, 1/2)": [57, 57, 62, 62, 64, 64, 72, 72, 75, 75, 85, 85, 92, 92, 108, 108, 124, 124, 134, 134, 136, 136, 150, 150, 190, 190, 203, 203, 209, 209, 229, 229, 238, 238, 314, 314, 439, 439, 508, 508, 539, 539]}, "dispersion_cm-1": {"(ζ, 0, 0)": {"ζ = 0": [0, 0, 0, 38, 59, 64, 66, 71, 74, 88, 88, 89, 89, 92, 96, 107, 117, 123, 133, 137, 143, 146, 150, 152, 155, 171, 180, 195, 199, 204, 226, 242, 246, 257, 326, 333, 433, 440, 519, 522, 525, 539], "ζ = 1/4*": [23, 40, 40, 46, 56, 65, 68, 71, 73, 83, 85, 86, 91, 92, 97, 104, 117, 123, 128, 131, 144, 150, 151, 154, 154, 168, 181, 196, 198, 204, 227, 241, 246, 254, 327, 333, 433, 440, 520, 522, 525, 538], "ζ = 1/2": [32, 45, 54, 61, 63, 64, 72, 73, 75, 78, 83, 84, 92, 94, 96, 101, 118, 121, 122, 127, 146, 150, 152, 155, 159, 160, 182, 196, 197, 205, 227, 241, 246, 251, 327, 332, 432, 440, 522, 522, 526, 537]}, "(0, ζ, 0)": {"ζ = 0": [0, 0, 0, 59, 64, 65, 70, 71, 78, 86, 88, 88, 89, 92, 96, 107, 117, 123, 125, 133, 137, 143, 150, 151, 154, 171, 181, 195, 204, 213, 226, 242, 246, 254, 324, 326, 433, 440, 519, 521, 525, 543], "ζ = 1/4*": [25, 30, 45, 61, 61, 67, 71, 73, 77, 85, 86, 88, 94, 94, 99, 105, 119, 123, 126, 131, 135, 142, 149, 150, 169, 181, 188, 201, 205, 214, 226, 239, 244, 250, 319, 320, 434, 438, 511, 513, 535, 545], "ζ = 1/2": [51, 51, 54, 54, 63, 63, 68, 68, 82, 82, 84, 84, 98, 98, 105, 105, 123, 123, 128, 128, 134, 134, 148, 148, 191, 191, 201, 201, 211, 211, 231, 231, 243, 243, 313, 313, 436, 436, 506, 506, 543, 543]}, "(0, 0, ζ)": {"ζ = 0": [0, 0, 0, 38, 59, 64, 66, 71, 74, 88, 88, 88, 89, 92, 97, 107, 117, 123, 127, 137, 143, 147, 150, 152, 155, 166, 180, 195, 199, 204, 237, 242, 246, 256, 325, 326, 433, 465, 519, 522, 524, 525], "ζ = 1/4*": [24, 28, 42, 43, 60, 64, 68, 70, 73, 80, 88, 88, 89, 92, 96, 109, 114, 123, 128, 136, 145, 146, 150, 152, 153, 160, 184, 196, 199, 202, 237, 242, 248, 254, 325, 326, 435, 463, 518, 522, 524, 524], "ζ = 1/2": [38, 50, 51, 55, 55, 58, 70, 70, 78, 80, 82, 89, 90, 91, 94, 106, 114, 123, 129, 132, 143, 148, 149, 149, 153, 156, 189, 196, 197, 201, 238, 242, 250, 251, 325, 325, 437, 461, 517, 522, 523, 524]}}, "density_of_states": {"bin_width_cm-1": 40, "percent_of_modes": [2, 21, 18, 18, 7, 10, 5, 2, 3, 0, 3, 2, 4, 6]}, "mean_frequency_cm-1": 190, "mean_frequency_by_element_cm-1": {"Sr": 103, "Si": 389, "Se": 122, "S": 246}, "debye_temperature_of_the_mean_frequency_K": 365, "widest_gap_cm-1": 98, "branch_groups": [{"branches": 30, "range_cm-1": [0, 214], "kinetic_energy_percent": {"Sr": 39, "Se": 34, "S": 21}}, {"branches": 4, "range_cm-1": [226, 258], "kinetic_energy_percent": {"S": 70, "Se": 27}}, {"branches": 2, "range_cm-1": [313, 333], "kinetic_energy_percent": {"S": 61, "Si": 20, "Se": 18}}, {"branches": 2, "range_cm-1": [431, 470], "kinetic_energy_percent": {"Si": 84, "Se": 14}}, {"branches": 4, "range_cm-1": [504, 545], "kinetic_energy_percent": {"Si": 60, "S": 39}}], "zero_point_energy_meV_per_atom": 35.4, "vibrational_free_energy_meV_per_atom": {"50 K": 35, "100 K": 30, "200 K": 9, "298 K": -22, "600 K": -160, "1000 K": -400}, "vibrational_entropy_J_per_K_mol_atoms": {"50 K": 5.0, "100 K": 13.4, "200 K": 26.1, "298 K": 34.8, "600 K": 51.3, "1000 K": 63.8}, "isochoric_heat_capacity_J_per_K_mol_atoms": {"50 K": 8.7, "100 K": 15.4, "200 K": 20.7, "298 K": 22.7, "600 K": 24.3, "1000 K": 24.7}, "isochoric_specific_heat_at_298_K_J_per_g_K": 0.373, "mean_on_site_force_constant_N_per_m": {"Sr": 64, "Si": 291, "Se": 102, "S": 144}, "rms_displacement_along_one_axis_at_298_K_Å": {"Sr": 0.117, "Si": 0.096, "Se": 0.125, "S": 0.107}, "rms_displacement_along_one_axis_at_0_K_Å": {"Sr": 0.047, "Si": 0.048, "Se": 0.049, "S": 0.054}, "rms_displacement_by_axis_at_298_K_Å": {"Sr": {"a": 0.114, "b": 0.134, "c": 0.098}, "Si": {"a": 0.093, "b": 0.096, "c": 0.096}, "Se": {"a": 0.112, "b": 0.156, "c": 0.097}, "S": {"a": 0.111, "b": 0.094, "c": 0.114}}}, "ground_state": {"method": "r²SCAN+rVV10", "program": "dft", "energy_above_hull_meV_per_atom": 0, "magnetic_order": "none"}, "notes_on_the_results": {"notes": ["The zone's boundary is listed only where a wave doubles the cell. The softest mode there has 80% of its kinetic energy on Sr and 18% on S, and moves the atoms mostly along b. Sr moves furthest."]}, "run_times": {"this_property": ["r²SCAN+rVV10 single point (14 atoms, 48 k-points): 18 s on 4 vCPUs (AMD EPYC).", "r²SCAN+rVV10 single point, 109 runs: from 7 s (14 atoms, 48 k-points) to 24 s (28 atoms, 24 k-points) on 16 vCPUs (AMD EPYC), summing to 30 min.", "r²SCAN DFPT permittivity and Born charges with their ground state (14 atoms, 24 k-points, further k-points of its own for the field's response): 23 s on 16 vCPUs (AMD EPYC).", "phonopy, phonon spectrum and thermal properties from given force constants (14 atoms): 6 s on 4 vCPUs (Intel Xeon).", "phonopy, phonon density of states from given force constants (14 atoms): 3 s on 4 vCPUs (Intel Xeon).", "phonopy, phonon dispersion from given force constants (14 atoms): 1 s on 4 vCPUs (Intel Xeon).", "Together these used 8.2 vCPU-hours."]}}